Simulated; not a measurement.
{"series": "Adsorption of NHx on α-cristobalite SiO₂(101) with 4.9 Cl per nm²", "what_changes": "the number of H", "about": "These values are gathered from the members' own records, and the series may have further members that aren't given here. A pair of members is compared in the methods that have both. The methods disagree on it if two put it in opposite orders, each by more than any stated margin, and it's otherwise too close to tell if one is within that margin. Signs are counted likewise. A percentage is null where the mean size is within the margin. Agreement between methods doesn't show that they're right.", "quantities": [{"quantity": "adsorption energy, in eV", "methods_and_checks": ["Plane-wave PAW DFT, with one adsorbate in a periodic slab's cell. A learned potential proposed the poses, r²SCAN+rVV10 relaxed the best, and the other functionals took its lowest structure, which they relaxed again on metals and left as it was elsewhere, so another form may be lower in them. Each value is for the lowest structure found in which the adsorbate stays whole, counted from the clean slab and the free adsorbate, and is negative for binding. A member that reacted in every start, or in effect in its lowest structure, is missing. Reactions weren't searched for and no barrier was calculated, so a member with no remark on a lower product may be only metastable too. Members can also differ in their cell, as each one's coverage shows, and unlike surfaces in their slab's thickness and in how fully they're ended."], "members": [{"member": "N", "note": "0.6 per nm²; no bond to the surface; the search also met a lower product of a reaction, at -1.43 eV in r²SCAN+rVV10; its class is unchecked against measurements", "r²SCAN+rVV10": -0.12, "rev-vdW-DF2": -0.11, "RPBE-D3": -0.08, "HSE06-D3": -0.09, "ωB97M-V": -0.11}, {"member": "NH2", "note": "0.6 per nm²; N bonded to the surface's Si at 1.93 Å; the search also met a lower product of a reaction, at -0.77 eV in r²SCAN+rVV10; its class is unchecked against measurements", "r²SCAN+rVV10": -0.35, "rev-vdW-DF2": -0.44, "RPBE-D3": -0.24, "HSE06-D3": -0.26, "ωB97M-V": -0.19}, {"member": "NH3", "note": "0.6 per nm²; no bond to the surface; its class is unchecked against measurements", "r²SCAN+rVV10": -0.29, "rev-vdW-DF2": -0.23, "RPBE-D3": -0.22, "HSE06-D3": -0.26, "ωB97M-V": -0.3}], "agreement": {"margin": 0.05, "all methods": {"on_each_member's_sign": {"agree": 3, "disagree": 0}, "on_each_pair's_order": {"agree": 2, "disagree": 1}}, "rev-vdW-DF2 against r²SCAN+rVV10": {"on_each_member's_sign": {"agree": 3, "disagree": 0}, "on_each_pair's_order": {"agree": 3, "disagree": 0}, "mean_difference": -0.00667, "mean_absolute_difference_as_percent_of_the_mean_size": 21.1, "mean_absolute_difference_in_changes_between_members_as_percent_of_their_mean_size": 65.2}, "RPBE-D3 against r²SCAN+rVV10": {"on_each_member's_sign": {"agree": 3, "disagree": 0}, "on_each_pair's_order": {"agree": 2, "disagree": 0, "too_close_to_tell": 1}, "mean_difference": 0.0733, "mean_absolute_difference_as_percent_of_the_mean_size": 28.9, "mean_absolute_difference_in_changes_between_members_as_percent_of_their_mean_size": 30.4}, "HSE06-D3 against r²SCAN+rVV10": {"on_each_member's_sign": {"agree": 3, "disagree": 0}, "on_each_pair's_order": {"agree": 2, "disagree": 0, "too_close_to_tell": 1}, "mean_difference": 0.05, "mean_absolute_difference_as_percent_of_the_mean_size": 19.7, "mean_absolute_difference_in_changes_between_members_as_percent_of_their_mean_size": 26.1}, "ωB97M-V against r²SCAN+rVV10": {"on_each_member's_sign": {"agree": 3, "disagree": 0}, "on_each_pair's_order": {"agree": 2, "disagree": 1}, "mean_difference": 0.0533, "mean_absolute_difference_as_percent_of_the_mean_size": 23.7, "mean_absolute_difference_in_changes_between_members_as_percent_of_their_mean_size": 73.9}}}]}